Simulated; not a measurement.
{"reaction": "Nb(CH3)3Cl2 + SiH3N(CH3)2 → Nb(N(CH3)2)(CH3)3Cl + SiH3Cl", "what": "Exchange of ligands in the gas: Cl on Nb changes places with N(CH3)2 on the Si of SiH3N(CH3)2.", "about": "One reaction of two uncharged molecules in the gas. The first is a precursor for atomic layer or chemical vapour deposition, a fragment of one or the product of its earlier exchanges, and the other a co-reactant, etchant, by-product or radical that it may meet. Such reactions run where doses overlap, and are only analogues of those on a surface. The reaction was listed by rule, so the same pair may react faster in another way, and its molecules may never have been made. Each is taken as a monomer, though some, such as BH3 and many of Al's, dimerise. Formulas show which atoms are joined, and no multiple bonds.", "method": {"program": "PySCF 2.15.1, in Gaussian basis sets with density fitting. Elements beyond Kr have scalar-relativistic core potentials, and lighter ones no relativity.", "search": "The learned potential OrbMol-v2 searched each molecule's shapes, conformers and spins. It sought the path from random guesses with the bonds half made, and by drawing the free molecules together, and followed each saddle down on both sides. Isomers of one complex are taken to interconvert freely.", "structures": "The lowest few forms of each molecule and the lowest path's saddles were relaxed in ωB97X-D3(BJ), in def2-TZVP with def2-SVP on C and H. So were that path's intermediates, and the reactants' complex and the deepest one where the potential binds them by over 34 kJ/mol, in one whole spin. That functional also gave the harmonic vibrations (by finite differences), the dipoles, the Mayer bond orders and the Hirshfeld charges, whose free atoms are spherical, spin-restricted Hartree–Fock ones.", "energies": "Single points on those structures in def2-TZVPD, with no counterpoise correction. ωB97M-V is the main method, and each molecule has the spin that is lowest in it. Open shells are unrestricted, and so is a singlet saddle, pair's complex or molecule with a partly filled d shell, where ωB97X-D3(BJ) finds that lower. Those states were tested for stability only in that functional, from which the others start. The d⁰ molecules of Cr, Ru and Os were tested too, unless a doubt says otherwise, but are taken as open shells only where all four functionals prefer that by 8 kJ/mol or more, since exact exchange favours it. Other singlet molecules are restricted and untested. r²SCAN has no exact exchange, and usually puts barriers too low. Spin–orbit coupling is left out, but for the levels of free O, OH and halogen atoms, which are from separate first-order PBE0 runs in our DFT code.", "CCSD(T)": "On restricted Hartree–Fock orbitals with a frozen core, in def2-TZVPP, plus MP2's change on going to def2-QZVPP. It isn't extrapolated to a complete basis. Transition metals' outer s and p shells, and the d shells of Ga to Br and In to I, are correlated in these valence bases with no counterpoise correction, which overbinds their saddles and complexes (by up to 26 kJ/mol, or 39%, in a few tests in MP2).", "thermal_terms": "Ideal gases at 1 bar, of rigid rotors with unscaled harmonic vibrations, each in one conformer. The entropy of modes under about 100 cm⁻¹ is damped by Grimme's formula. All the methods share these terms.", "rates": "Transition-state theory from the free reactants over each saddle, with Eckart's tunnelling. That is in series with their meeting, as hard spheres 5 Å across, and with the products' parting, by detailed balance with such a meeting (or for a single product, with its falling apart at kT/h). They're forward rates, in the limit of high pressure, with any complex in a steady state. An error of 10 kJ/mol changes one eightfold at 300 °C. The shared entropies' error can be tenfold too, and isn't in the spread."}, "known_errors": ["Against measurements on small molecules, ωB97M-V missed three of our five marks. Its reaction enthalpies are off by 7 kJ/mol on average (8%) in 27 cases with no transition metal, which passed, and by 20 (24%) in 14 with one, which missed. Its 16 rates of abstraction are off threefold on average, which passed. Its 12 other rates are off twentyfold, and their changes between like cases by 106%, which missed. The worst are its only two of transition metals: Ti(NMe2)4 with NH3 is ten million times too slow, for no known reason, and Fe(CO)4 with H2, which changes spin, 20,000 times too fast. Its 20 activation energies are off by 7 kJ/mol (42%), which missed. In that order CCSD(T), which lacks that Ti case, is off by 6%, 16%, elevenfold, eightfold and 21%. Four more cases have no calculated rate. Nearly all the rates are of silanes and germanes, and none is of Mo, W, Ru, Rh or Ir, nor of an exchange between centres, a silylation, an addition to an oxo or a transfer of O.", "In 47 random cases with a rate, most of them small, a separate search from other random starts gave one over ten times higher in 1 (2%), by 300,000 times, and over ten times lower in 2.", "DFT refines only the potential's lowest saddle for a stage, unless that fails. "], "molecules": {"Nb(CH3)3Cl2": {"spin": "singlet", "reacting_bonds": ["Nb–Cl 2.32 Å, order 1.15"], "charges_e": ["Nb +0.79"], "dipole_D": 0.05, "symmetry_number": 6}, "SiH3N(CH3)2": {"spin": "singlet", "reacting_bonds": ["Si–N 1.72 Å, order 1.11"], "charges_e": ["Si +0.34"], "dipole_D": 1.06, "symmetry_number": 1}, "Nb(N(CH3)2)(CH3)3Cl": {"spin": "singlet", "reacting_bonds": ["Nb–N 1.91 Å, order 1.11"], "charges_e": ["Nb +0.79"], "dipole_D": 4.17, "symmetry_number": 1}, "SiH3Cl": {"spin": "singlet", "reacting_bonds": ["Si–Cl 2.05 Å, order 1.13"], "charges_e": ["Si +0.34"], "dipole_D": 1.34, "symmetry_number": 3}}, "reaction_enthalpy_at_298_K_kJ_mol": {"ωB97M-V": 18.0, "PW6B95-D3(BJ)": 21.1, "PBE0-D3(BJ)": 17.6, "r²SCAN-D4": 19.7, "CCSD(T)": 11.1, "range": "10.0 kJ/mol, 57% of their mean size", "signs": "agree"}, "of_which_zero_point_kJ_mol": 0.6, "reaction_entropy_at_298_K_J_mol_K": -13.5, "ωB97M-V_reaction_free_energy_at_1_bar_kJ_mol": {"100 °C": 22.8, "200 °C": 23.8, "300 °C": 24.7, "400 °C": 25.5}, "paths": [{"whole_spin": "singlet", "tries": 176, "path": "The lowest found. A lower one may exist.", "stages": [{"saddle_between": "the reactants' complex and the products' complex, by descents on the potential, whose saddle is like this one", "imaginary_mode_cm-1": "115i", "enthalpy_over_the_free_reactants_at_298_K_kJ_mol": {"ωB97M-V": 54.9, "PW6B95-D3(BJ)": 53.7, "PBE0-D3(BJ)": 57.2, "r²SCAN-D4": 63.2, "range": "9.5 kJ/mol, 17% of their mean size", "signs": "agree"}, "of_which_zero_point_kJ_mol": 12.9, "entropy_at_298_K_J_mol_K": -218.0, "parting": ["Nb–Cl 2.81 Å, order 0.38", "Si–N 2.33 Å, order 0.30"], "forming": ["Nb–N 2.03 Å, order 0.74", "Si–Cl 2.13 Å, order 0.89"], "charge_on_the_first_reactants_atoms_e": 0.0, "structure_Å": "Nb 0.00 0.00 0.00; C -0.28 2.13 -0.32; H -0.53 2.67 0.61; H -1.10 2.26 -1.04; H 0.63 2.55 -0.76; C -1.29 -1.41 -0.97; H -2.01 -1.88 -0.28; H -0.70 -2.19 -1.48; H -1.84 -0.83 -1.73; C -1.72 0.49 1.26; H -2.23 -0.41 1.62; H -2.45 1.15 0.78; H -1.32 1.03 2.14; Cl 0.98 0.17 -2.14; Cl -0.11 -2.14 1.82; C 2.53 0.98 1.10; H 3.00 1.31 0.16; H 3.32 0.84 1.86; H 1.86 1.77 1.46; N 1.79 -0.28 0.92; C 2.67 -1.32 0.37; H 3.12 -0.98 -0.58; H 2.10 -2.24 0.17; H 3.47 -1.56 1.08; Si 1.18 -0.97 3.06; H 0.71 -1.58 4.34; H 2.63 -1.28 3.05; H 0.78 0.45 3.18"}], "lowest_complexes_found": [{"what": "the reactants' complex", "enthalpy_over_the_free_reactants_at_298_K_kJ_mol": {"ωB97M-V": -17.0, "PW6B95-D3(BJ)": -12.3, "PBE0-D3(BJ)": -6.2, "r²SCAN-D4": 1.4, "range": "18.4 kJ/mol, 199% of their mean size", "signs": "too near zero to tell"}, "entropy_at_298_K_J_mol_K": -211.0, "parting": ["Nb–Cl 2.36 Å, order 0.95", "Si–N 1.80 Å, order 0.83"], "forming": ["Nb–N 2.44 Å, order 0.29", "Si–Cl 3.05 Å, order 0.08"], "charge_on_the_first_reactants_atoms_e": -0.13}]}], "rates": {"°C": [100, 200, 300, 400], "log10_rate_constant_cm3_per_molecule_and_s": {"ωB97M-V": [-25.4, -23.5, -22.2, -21.2], "PW6B95-D3(BJ)": [-25.2, -23.3, -22.1, -21.1], "PBE0-D3(BJ)": [-25.7, -23.7, -22.4, -21.4], "r²SCAN-D4": [-26.5, -24.4, -22.9, -21.9], "range": [1.3, 1.1, 0.8, 0.8]}, "ωB97M-V_log10_chance_per_collision": [-15.9, -14.0, -12.7, -11.8], "ωB97M-V_limited_at_300_°C_by": "a saddle", "ωB97M-V_tunnelling_factor_at_the_highest_saddle": [1.0, 1.0, 1.0, 1.0]}, "run_times": ["search over shapes, conformers and spins, with the learned potential OrbMol-v2, 4 runs (5 to 23 atoms): 12 to 73 s each on 4 vCPUs (AMD EPYC, Intel Xeon).", "ωB97X-D3(BJ) relaxations and vibrations, and single points in four functionals, in PySCF, 2 runs (15 to 23 atoms): 662 to 1,795 s each on 8 vCPUs (AMD EPYC).", "ωB97X-D3(BJ) relaxations and vibrations, and single points in four functionals, in PySCF, 2 runs (5 to 13 atoms): 37 to 245 s each on 4 vCPUs (AMD EPYC).", "search for a reaction's path, with the learned potential OrbMol-v2, 2 runs (28 atoms): 782 to 1,455 s each on 16 vCPUs (AMD EPYC, Intel Xeon).", "ωB97X-D3(BJ) saddle search and vibrations, and single points in four functionals, in PySCF (28 atoms): 2,716 s on 16 vCPUs (Intel Xeon).", "ωB97X-D3(BJ) relaxation of a complex, its vibrations, and single points in four functionals, in PySCF (28 atoms): 3,395 s on 16 vCPUs (Intel Xeon).", "CCSD(T) in a triple-zeta basis, and MP2 in that and a quadruple-zeta one, in PySCF (15 atoms): 2,659 s on 16 vCPUs (Intel Xeon).", "CCSD(T) in a triple-zeta basis, and MP2 in that and a quadruple-zeta one, in PySCF (13 atoms): 349 s on 8 vCPUs (AMD EPYC).", "CCSD(T) in a triple-zeta basis, and MP2 in that and a quadruple-zeta one, in PySCF (23 atoms): 8,726 s on 32 vCPUs (AMD EPYC).", "CCSD(T) in a triple-zeta basis, and MP2 in that and a quadruple-zeta one, in PySCF (5 atoms): 24 s on 4 vCPUs (AMD EPYC)."]}